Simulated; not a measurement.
{"material": "Fm-3m Mg₂Si(110) on I-42d AgInSe₂(101)", "family": "junctions of semiconductors and insulators", "design": {"substrate": "AgInSe2", "film": "Mg2Si", "fit": 1}, "method": "One abrupt interface between two stoichiometric slabs in vacuum, at 0 K, with the film strained to the substrate. Indices are on the axes of each space group's standard setting. Each crystal was relaxed beforehand in r²SCAN+rVV10 in VASP. The learned potential PET-MAD ranked its faces and endings, and with D3 chose the arrangement, and but for magnetic metals and some other magnets set the film's thinning and inner displacements and each slab's far face, which DFT holds as they are. r²SCAN+rVV10 in our DFT code (PAW, 480 eV, dipole correction) relaxed up to 6 Å on each side of the interface, and the same atoms of each slab alone, for up to three pairs of endings. The values are those of the pair with the highest work of separation less the cost of its two cuts, which is the potential's less what the bare slabs gain in DFT. Band edges are those of the unstrained bulk crystals in HSE06, plus any spin–orbit shift from r²SCAN in VASP, lined up by the atoms' potentials in each slab's middle, and followed to the interface along any field there.", "check_against_measurements": {"summary": "The valence offsets were compared with published measurements on 103 pairs, whatever face was measured, and the conduction offsets on 40, many of them derived from measured gaps. They were 0.91 and 0.93 eV off (root mean square). Half of the valence offsets were within 0.38 eV, but 19 missed by over 1 eV, and the worst by 3.9 eV. Sorted afterwards, those with a face that is said to be made neutral by a partly filled plane, or with a warning of a field, did no better than predicting no change, and those with a gap of over 6 eV were about 1.2 eV off. The work and the dipole are unchecked. About a fifth of the library was added after this comparison: most of its magnets, ordered alloys and semimetals, every crystal of over 24 atoms, and those with Pr, Nd or a noble gas.", "properties": {"valence offset": {"bar": "missed, with a mean error in a change of 0.92 eV, against a bar of 0.35 and 1.76 for predicting no change", "least_change_taken_as_resolved": "0.95 eV"}, "conduction offset": {"bar": "missed, with a mean error in a change of 0.70 eV, against a bar of 0.35 and 1.42 for predicting no change", "least_change_taken_as_resolved": "0.95 eV"}}}, "known_limit": "Our DFT code often warns that a k-mesh, which is shifted off Γ, lacks the crystal's symmetry. For 107 bulk crystals with that warning, the HSE06 gaps were within 0.1 eV of VASP's. Its effect on the slabs is untested.", "warnings": ["Nothing tests how far the two crystals would react in time, or whether this interface could be grown. Other faces, endings or oxygen contents can give very different values."], "caution": "Some of these results are doubtful; see the notes after them.", "substrate": {"formula": "AgInSe2", "space_group": "I-42d", "lattice_lengths_A": [6.128, 6.128, 11.779], "face": "(101)", "cells_in_the_ending": 1, "outer_planes_before_relaxing": "Ag, Se at 0.7 Å, Ag at 1.4 Å, Se at 2.1 Å", "on_the_relaxed_bare_face": "each element's outermost atom lies at a depth of 0.0 Å for Se, 0.7 Å for Ag and 2.3 Å for In", "hse06_gap_eV": 0.88, "r2scan_rvv10_gap_without_spin_orbit_coupling_eV": 0.36, "spin_orbit_coupling_included": true, "bare_ionisation_energy_eV": 5.85, "bare_electron_affinity_eV": 4.97}, "film": {"formula": "Mg2Si", "space_group": "Fm-3m", "lattice_lengths_A": [6.322, 6.322, 6.322], "face": "(110)", "cells_in_the_ending": 1, "outer_planes_before_relaxing": "Mg₂Si, Mg₂Si at 2.2 Å", "on_the_relaxed_bare_face": "each element's outermost atom lies at a depth of 0.0 Å for Si and 0.1 Å for Mg", "note": "The lattice lengths are the unstrained crystal's, and the bare levels the strained film's.", "hse06_gap_eV": 0.54, "r2scan_rvv10_gap_without_spin_orbit_coupling_eV": 0.4, "spin_orbit_coupling_included": false, "bare_ionisation_energy_eV": 4.17, "bare_electron_affinity_eV": 3.63}, "fit": "3 cells of Mg₂Si(110) on 2 of AgInSe₂(101), with [001] along [010], in 81.4 Å² and 170 atoms; the film is strained by −1.0% and −3.1% in the plane and +1.0% along its normal", "values": {"valence_offset_eV": 0.98, "conduction_offset_eV": 0.63, "work_of_separation_J_per_m2": 1.02, "shortest_distance_across_A": 2.4, "interface_dipole_eV": -0.7, "alignment": "a broken gap (type III), with the lower conduction edge in AgInSe₂ and the higher valence edge in Mg₂Si"}, "standard_errors": {"valence_offset_eV": 0.2, "conduction_offset_eV": 0.2, "interface_dipole_eV": 0.2, "shortest_distance_across_A": 0.01}, "definitions": {"valence_offset_eV": "The film's valence edge less the substrate's.", "conduction_offset_eV": "The film's conduction edge less the substrate's.", "work_of_separation_J_per_m2": "The energy to part the interface into two relaxed slabs, with the film still strained.", "shortest_distance_across_A": "The shortest distance between an atom of the substrate and one of the film.", "interface_dipole_eV": "How far joining raises the film's levels against the substrate's, from where a common vacuum level puts them.", "standard_errors": "Rough allowances for tied endings, a field in a slab, charge in r²SCAN's bands or a semimetal's gap on the k-mesh. They aren't statistical, and leave out the method's own error."}, "search": ["the learned potential PET-MAD, with D3's dispersion, relaxed 32 placings of 2 pairs of endings, and has a work of separation of 1.13 J/m² for this one", "AgInSe₂ ends, before relaxing and in one cell of its face, in Ag, Se at 0.7 Å, Ag at 1.4 Å, Se at 2.1 Å", "Mg₂Si ends, before relaxing and in one cell of its face, in Mg₂Si, Mg₂Si at 2.2 Å"], "other_endings": ["in the same DFT with AgInSe₂ ending in Se, In at 0.7 Å, Se at 1.3 Å, In at 2.0 Å, which ranks 0.00 J/m² behind: valence offset +1.07 eV, conduction offset +0.72 eV, dipole −0.71 eV and work of separation 1.01 J/m², with a bare ionisation energy of 5.95 eV for AgInSe₂ and Si–Se nearest across (its joined cell's furthest atom, of Se, moved 0.95 Å; less sure, for charge in r²SCAN's own bands)", "another pair of endings ties with the first, in this ranking or in the potential's alone, so its values could have come first"], "bonding": "shortest distance across 2.40 Å (Si–Se, the film's atom first); contacts within 1.17 times their covalent radii and 0.7 Å of both atoms' shortest: Si–Se 1.2 per nm² at 2.40 Å, Si–Ag 3.7 per nm² at 2.46–2.54 Å, Mg–Se 3.7 per nm² at 2.62–2.67 Å, Mg–Ag 7.4 per nm² at 2.73–2.90 Å", "structure": {"cell_A": [[6.128, 0.0, 0.0], [0.0, 13.278, 0.0], [0.0, 0.0, 61.44]], "symbols": "Se In Se In Se Ag Se Ag Se In Se In Se Ag Se Ag Se In Se In Se Ag Se Ag Se In Se In Se Ag Se Ag Se In Se In Se Ag Se Ag Se In Se In Se Ag Se Ag Se In Se In Se Ag Se Ag Se In Se In Se Ag Se Ag Se In Se In Se Ag Se Ag Se In Se In Se Ag Se Ag Mg Mg Si Mg Mg Si Mg Mg Si Mg Mg Si Mg Mg Si Mg Mg Si Mg Mg Si Mg Mg Si Mg Mg Si Mg Mg Si Mg Mg Si Mg Mg Si Mg Mg Si Mg Mg Si Mg Mg Si Mg Mg Si Mg Mg Si Mg Mg Si Mg Mg Si Mg Mg Si Mg Mg Si Mg Mg Si Mg Mg Si Mg Mg Si Mg Mg Si Mg Mg Si Mg Mg Si Mg Mg Si Mg Mg Si Mg Mg Si", "substrate_atoms": 80, "positions_from_the_learned_potential_A": [[4.74, 5.17, 6.79], [2.66, 0.45, 8.08], [1.49, 2.68, 7.71], [3.05, 4.54, 8.61], [1.71, 6.67, 9.46], [0.23, 2.18, 9.94], [4.53, 3.96, 10.69], [6.11, 5.97, 11.33], [1.53, 1.38, 12.09], [3.06, 3.38, 12.74], [1.56, 5.39, 13.42], [6.13, 0.77, 14.1], [4.6, 2.76, 14.75], [6.13, 4.79, 15.46], [1.5, 0.17, 16.14], [3.06, 2.18, 16.82], [1.53, 4.21, 17.53], [3.06, 6.21, 18.18], [4.63, 1.58, 18.86], [6.13, 3.59, 19.54], [4.6, 5.59, 20.19], [3.06, 0.98, 20.9], [1.5, 3.0, 21.58], [3.06, 5.01, 22.26], [4.6, 0.4, 22.96], [6.13, 2.4, 23.61], [4.63, 4.41, 24.29], [6.13, 6.42, 24.97], [1.53, 1.78, 25.62], [3.06, 3.81, 26.33], [1.5, 5.82, 27.01], [6.13, 1.2, 27.69], [4.62, 3.23, 28.37], [6.1, 5.28, 28.99], [1.49, 0.54, 29.76], [2.91, 2.68, 30.23], [1.58, 4.77, 30.97], [0.35, 13.03, 32.02], [4.25, 1.61, 32.2], [5.61, 3.88, 32.45], [1.68, 11.81, 6.79], [5.73, 7.09, 8.08], [4.56, 9.32, 7.71], [6.11, 11.18, 8.61], [4.78, 0.04, 9.46], [3.29, 8.82, 9.94], [1.47, 10.6, 10.69], [3.05, 12.61, 11.33], [4.6, 8.02, 12.09], [6.13, 10.02, 12.74], [4.63, 12.03, 13.42], [3.06, 7.4, 14.1], [1.53, 9.4, 14.75], [3.06, 11.43, 15.46], [4.56, 6.81, 16.14], [6.13, 8.82, 16.82], [4.6, 10.85, 17.53], [6.13, 12.85, 18.18], [1.56, 8.22, 18.86], [3.06, 10.23, 19.54], [1.53, 12.23, 20.19], [6.13, 7.62, 20.9], [4.56, 9.63, 21.58], [6.13, 11.65, 22.26], [1.53, 7.04, 22.96], [3.06, 9.04, 23.61], [1.56, 11.05, 24.29], [3.06, 13.06, 24.97], [4.6, 8.42, 25.62], [6.13, 10.45, 26.33], [4.56, 12.46, 27.01], [3.06, 7.84, 27.69], [1.58, 9.92, 28.4], [3.14, 11.89, 29.13], [4.64, 7.28, 29.74], [0.06, 9.27, 30.4], [4.59, 11.14, 31.3], [3.85, 6.23, 32.04], [1.89, 8.63, 32.24], [4.3, 8.23, 34.06], [5.47, 12.68, 54.51], [2.6, 12.68, 54.51], [4.03, 1.61, 54.65], [2.54, 1.61, 52.37], [5.54, 1.61, 52.37], [0.97, 12.68, 52.37], [5.58, 12.68, 50.09], [2.5, 12.68, 50.09], [4.04, 1.62, 50.09], [2.51, 1.62, 47.84], [5.56, 1.61, 47.84], [0.97, 12.68, 47.84], [5.58, 12.68, 45.58], [2.5, 12.68, 45.58], [4.04, 1.62, 45.58], [2.51, 1.62, 43.32], [5.56, 1.61, 43.32], [0.97, 12.68, 43.32], [5.58, 12.68, 41.06], [2.5, 12.68, 41.06], [4.04, 1.62, 41.06], [2.51, 1.6, 38.82], [5.57, 1.6, 38.81], [0.97, 12.67, 38.83], [5.6, 12.66, 36.55], [2.51, 12.7, 36.55], [4.05, 1.6, 36.58], [2.56, 1.64, 34.17], [5.67, 1.63, 34.39], [1.05, 12.7, 34.38], [5.47, 3.83, 54.51], [2.6, 3.83, 54.51], [4.03, 6.04, 54.65], [2.54, 6.04, 52.37], [5.54, 6.04, 52.37], [0.97, 3.83, 52.37], [5.58, 3.83, 50.09], [2.5, 3.83, 50.09], [4.04, 6.04, 50.09], [2.51, 6.04, 47.84], [5.56, 6.04, 47.84], [0.97, 3.83, 47.84], [5.58, 3.83, 45.58], [2.5, 3.83, 45.58], [4.04, 6.04, 45.58], [2.51, 6.04, 43.32], [5.56, 6.04, 43.32], [0.97, 3.83, 43.32], [5.58, 3.83, 41.06], [2.5, 3.83, 41.06], [4.04, 6.04, 41.06], [2.51, 6.05, 38.82], [5.57, 6.04, 38.83], [0.98, 3.83, 38.88], [5.6, 3.81, 36.64], [2.52, 3.8, 36.64], [4.03, 6.06, 36.6], [2.46, 5.9, 34.33], [5.52, 5.83, 34.28], [1.02, 3.77, 34.52], [5.47, 8.25, 54.51], [2.6, 8.25, 54.51], [4.03, 10.46, 54.65], [2.54, 10.47, 52.37], [5.54, 10.47, 52.37], [0.97, 8.25, 52.37], [5.58, 8.25, 50.09], [2.5, 8.25, 50.09], [4.04, 10.47, 50.09], [2.51, 10.47, 47.84], [5.56, 10.47, 47.84], [0.97, 8.25, 47.84], [5.58, 8.25, 45.58], [2.5, 8.25, 45.58], [4.04, 10.47, 45.58], [2.51, 10.47, 43.32], [5.56, 10.47, 43.32], [0.97, 8.25, 43.32], [5.58, 8.25, 41.06], [2.5, 8.25, 41.06], [4.04, 10.47, 41.06], [2.51, 10.47, 38.78], [5.56, 10.48, 38.81], [0.98, 8.27, 38.81], [5.5, 8.28, 36.68], [2.43, 8.26, 36.49], [4.0, 10.47, 36.46], [2.42, 10.51, 34.11], [5.54, 10.7, 34.12], [0.75, 8.2, 34.27]], "relaxed_positions_A": [[4.74, 5.17, 6.79], [2.66, 0.45, 8.08], [1.49, 2.68, 7.71], [3.05, 4.54, 8.61], [1.71, 6.67, 9.46], [0.23, 2.18, 9.94], [4.53, 3.96, 10.69], [6.11, 5.97, 11.33], [1.53, 1.38, 12.09], [3.06, 3.38, 12.74], [1.56, 5.39, 13.42], [6.13, 0.77, 14.1], [4.6, 2.76, 14.75], [6.13, 4.79, 15.46], [1.5, 0.17, 16.14], [3.06, 2.18, 16.82], [1.53, 4.21, 17.53], [3.06, 6.21, 18.18], [4.63, 1.58, 18.86], [6.13, 3.59, 19.54], [4.6, 5.59, 20.19], [3.06, 0.98, 20.9], [1.5, 3.0, 21.58], [3.06, 5.01, 22.26], [4.6, 0.4, 22.96], [6.13, 2.4, 23.61], [4.63, 4.41, 24.29], [6.13, 6.42, 24.97], [1.53, 1.78, 25.62], [3.06, 3.81, 26.33], [1.5, 5.82, 27.01], [6.13, 1.2, 27.69], [4.59, 3.21, 28.36], [6.07, 5.26, 28.98], [1.47, 0.51, 29.76], [2.91, 2.63, 30.26], [1.55, 4.72, 30.92], [0.4, 13.04, 32.07], [4.24, 1.56, 32.23], [5.7, 3.76, 32.51], [1.68, 11.81, 6.79], [5.73, 7.09, 8.08], [4.56, 9.32, 7.71], [6.11, 11.18, 8.61], [4.78, 0.04, 9.46], [3.29, 8.82, 9.94], [1.47, 10.6, 10.69], [3.05, 12.61, 11.33], [4.6, 8.02, 12.09], [6.13, 10.02, 12.74], [4.63, 12.03, 13.42], [3.06, 7.4, 14.1], [1.53, 9.4, 14.75], [3.06, 11.43, 15.46], [4.56, 6.81, 16.14], [6.13, 8.82, 16.82], [4.6, 10.85, 17.53], [6.13, 12.85, 18.18], [1.56, 8.22, 18.86], [3.06, 10.23, 19.54], [1.53, 12.23, 20.19], [6.13, 7.62, 20.9], [4.56, 9.63, 21.58], [6.13, 11.65, 22.26], [1.53, 7.04, 22.96], [3.06, 9.04, 23.61], [1.56, 11.05, 24.29], [3.06, 13.06, 24.97], [4.6, 8.42, 25.62], [6.13, 10.45, 26.33], [4.56, 12.46, 27.01], [3.06, 7.84, 27.69], [1.6, 9.92, 28.38], [3.17, 11.88, 29.16], [4.67, 7.3, 29.77], [0.14, 9.3, 30.41], [4.65, 11.17, 31.25], [3.84, 5.92, 31.99], [2.02, 8.7, 32.34], [4.55, 8.24, 33.26], [5.43, 12.7, 54.61], [2.55, 12.7, 54.61], [3.99, 1.63, 54.75], [2.49, 1.64, 52.47], [5.49, 1.64, 52.47], [0.93, 12.7, 52.48], [5.53, 12.7, 50.2], [2.46, 12.7, 50.2], [4.0, 1.64, 50.2], [2.47, 1.64, 47.94], [5.52, 1.64, 47.94], [0.93, 12.7, 47.94], [5.53, 12.7, 45.68], [2.46, 12.7, 45.68], [4.0, 1.64, 45.68], [2.47, 1.64, 43.42], [5.52, 1.64, 43.42], [0.93, 12.7, 43.42], [5.53, 12.7, 41.17], [2.46, 12.7, 41.17], [4.0, 1.64, 41.17], [2.48, 1.63, 38.9], [5.53, 1.63, 38.9], [0.93, 12.69, 38.91], [5.55, 12.72, 36.65], [2.47, 12.74, 36.63], [4.01, 1.63, 36.64], [2.53, 1.65, 34.2], [5.64, 1.63, 34.48], [1.0, 12.71, 34.44], [5.43, 3.85, 54.61], [2.55, 3.85, 54.61], [3.99, 6.06, 54.75], [2.49, 6.06, 52.47], [5.49, 6.06, 52.47], [0.93, 3.85, 52.48], [5.53, 3.85, 50.2], [2.46, 3.85, 50.2], [4.0, 6.06, 50.2], [2.47, 6.06, 47.94], [5.52, 6.06, 47.94], [0.93, 3.85, 47.94], [5.53, 3.85, 45.68], [2.46, 3.85, 45.68], [4.0, 6.06, 45.68], [2.47, 6.06, 43.42], [5.52, 6.06, 43.42], [0.93, 3.85, 43.42], [5.53, 3.85, 41.17], [2.46, 3.85, 41.17], [4.0, 6.06, 41.17], [2.48, 6.07, 38.9], [5.52, 6.06, 38.91], [0.95, 3.85, 38.96], [5.57, 3.83, 36.71], [2.48, 3.83, 36.7], [3.99, 6.09, 36.65], [2.46, 5.91, 34.34], [5.48, 5.83, 34.33], [1.0, 3.78, 34.58], [5.43, 8.27, 54.61], [2.55, 8.27, 54.61], [3.99, 10.48, 54.75], [2.49, 10.49, 52.47], [5.49, 10.49, 52.47], [0.93, 8.28, 52.48], [5.53, 8.28, 50.2], [2.46, 8.27, 50.2], [4.0, 10.49, 50.2], [2.47, 10.49, 47.94], [5.52, 10.49, 47.94], [0.93, 8.27, 47.94], [5.53, 8.28, 45.68], [2.46, 8.27, 45.68], [4.0, 10.49, 45.68], [2.47, 10.49, 43.42], [5.52, 10.49, 43.42], [0.93, 8.27, 43.42], [5.53, 8.28, 41.17], [2.46, 8.27, 41.17], [4.0, 10.49, 41.17], [2.46, 10.49, 38.88], [5.53, 10.49, 38.91], [0.93, 8.28, 38.88], [5.44, 8.29, 36.72], [2.39, 8.27, 36.57], [3.95, 10.48, 36.55], [2.45, 10.58, 34.19], [5.6, 10.61, 34.44], [0.74, 8.21, 34.31]], "largest_force_eV_per_A": 0.073}, "notes_on_the_results": {"warnings": ["In r²SCAN's narrower gaps the two crystals' bands overlap, so charge that passes between them may make the offsets too small.", "The joined cell has rearranged, moving an atom of Ag in AgInSe₂ by 2.8 Å, and another search could end elsewhere.", "The crystals have begun to react or mix, and the values include that. These atoms have lost at least half of their shortest bonds to their own crystal, and are bonded to the other: 1 Ag of AgInSe₂ (from Se to Si).", "Alone, the slab of AgInSe₂ has rearranged, moving an atom of Ag by 1.2 Å. Its bare levels are that slab's, and the work is measured against it."]}, "run_times": ["structure search with the learned potential PET-MAD and D3 (170 atoms): 486 s on 16 vCPUs (AMD EPYC).", "r²SCAN+rVV10 potentials and edges of a bulk crystal in our DFT code, 2 runs (3 to 8 atoms): 5 to 7 s each on 16 vCPUs (AMD EPYC).", "HSE06 band edges of a bulk crystal in our DFT code, 2 runs (3 to 8 atoms): 7 to 14 s each on 16 vCPUs (AMD EPYC).", "r²SCAN+rVV10 relaxation of a slab in our DFT code, 5 runs (80 to 170 atoms): 88 to 1,425 s each on 16 vCPUs (AMD EPYC, Intel Xeon).", "r²SCAN+rVV10 single point of a slab in our DFT code, 5 runs (80 to 170 atoms): 52 to 322 s each on 16 vCPUs (AMD EPYC, Intel Xeon)."]}